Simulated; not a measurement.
{"subject": "a clean grain boundary", "material": "Si (diamond)", "boundary": "Σ17 (410)[001] symmetric tilt boundary", "method": "Plane-wave PAW DFT in our DFT code, at 0 K, without vibrations or spin–orbit coupling. The cell is a periodic bicrystal of 96 atoms, with two equivalent boundaries about 16 Å apart. r²SCAN relaxed its atoms (to 0.01 eV/Å, from a shaken start in place of the program's test for saddles) and its third vector, with the other two held at r²SCAN's bulk lattice. The boundary's energy is the bicrystal's excess over the perfect crystal, on the same k-points in the plane. The work of separation is the energy to part one boundary into two faces in the same repeat, so it has no plastic work and no larger reconstruction. The faces are as the cut leaves them, and may keep part of the boundary. r²SCAN relaxed the faces on a coarser mesh, and their energy is on the bicrystal's. The values in HSE06 and PBEsol are single points on r²SCAN's structures, scaled evenly to each method's own bulk volume. The bicrystal's mesh has 7 k-points (5 in HSE06), a Gaussian smearing of 0.01 eV is extrapolated to none, and the smooth cutoff's middle is 450 eV in r²SCAN, 300 eV in HSE06 and 450 eV in PBEsol. The search for lower electronic states was on for these energies.", "search": "Potentials only proposed the structures. 1,357 trials, many with annealing, varied the grains' slide and the boundary's number of atoms, in repeats of up to 2 coincidence cells. Most ran on Tersoff's and Kumagai's potentials for silicon, scaled to this lattice, and the learned potential PET-MAD ranked the best. The first two searches, which were independent, ended on the same energy. r²SCAN relaxed 4 candidates, and this is the lowest that ended soundly, or the simplest within 0.003 J/m² plus 0.7% of it. The cut is the weakest that the potential found among 58 flat and wavy ones, with the two weakest compared in r²SCAN.", "lab_check": "Our energies of semiconductors' boundaries have no lab check, as we found no usable measurement in Si or Ge.", "our_tests": "These are of samples from all our crystals. Of 62 boundaries searched again, about three times as long and from other seeds, 4 fell by 3 to 5% in energy and no other by over 1%. In 30, grains 1.7 times as thick changed the energy by 1.3% on average (at most 6.5%), and the excess volume by 0.03 Å (10% of its mean). Relaxing 13 again, with no symmetry and the program's own tolerances and test for saddles, left 12 within 0.5%, while one grain of the other transformed. On six, VASP's r²SCAN was within 3% of our DFT code's in the work of separation, and in the energy within 4%, or 0.003 J/m² for a twin of 0.02.", "doubts": ["Its work of separation is an upper bound, as a larger repeat or a further search may find a weaker cut."], "geometry": {"relation": "The upper grain is the lower one turned by 180° about the boundary's normal.", "disorientation_deg": 28.1, "lower_grain's_directions": {"x": "[001]", "y": "[1-40]"}, "r²SCAN_lattice_constants_A": [5.444, 5.444, 5.444], "in_series": ["symmetric tilt about [001], at 28.1° (the tilt angle, which is 0° on (100))"]}, "boundary_energy_J_m2": {"r²SCAN": 0.677, "HSE06": 0.665, "PBEsol": 0.564}, "work_of_separation_J_m2": {"r²SCAN": 2.43, "HSE06": 2.43, "PBEsol": 2.29}, "agreement": "The methods agree on the sign of the boundary's energy, and span 17% of r²SCAN's value. The methods agree on the sign of the work of separation, and span 6% of r²SCAN's value.", "r²SCAN_plain_faces": {"about": "r²SCAN relaxed the perfect crystal's slab, 14 Å thick or more and in its smallest repeat, at the flat cut on this plane that the potential found weakest. Where the grains' planes differ, it's the mean of their two slabs. The work to those faces is the work of that cleaving less the boundary's energy.", "work_of_cleaving_the_perfect_crystal_J_m2": 3.12, "work_of_separation_to_those_faces_J_m2": 2.44}, "r²SCAN_form": {"about": "A bond joins atoms within 2.95 Å. An atom is disturbed if its nearest shells, of twelve or more atoms, lie, as a root mean square, over a tenth of the shortest bond from their places in either grain. A hole's radius is the distance from its middle to the nearest nucleus. Counts are for one boundary.", "excess_volume_A3_per_A2": 0.08, "repeat_in_coincidence_cells": 1, "repeat's_area_A2": 61.1, "the_boundary's_plane_is": "no mirror or glide plane", "disturbed_atoms_per_nm2": 37.6, "net_bonds_missing_per_nm2": 0.0, "bonds_cut_in_separation_per_nm2": 13.1, "shortest_distances_A": {"bicrystal": {"Si–Si": 2.3}, "bulk": {"Si–Si": 2.36}}, "roomiest_hole's_radius_A": {"bicrystal": 2.57, "bulk": 2.36}}, "r²SCAN_sites": {"about": "The 12 most disturbed of the boundary's unlike sites, and then the bulk's.", "columns": ["element", "height_over_the_boundary_A", "in_each_repeat", "bonds", "shortest_bond_A", "mean_bond_A", "voronoi_volume_A3"], "rows": [["Si", 0.7, 1, 4, 2.35, 2.38, 21.1], ["Si", -0.13, 1, 4, 2.33, 2.36, 20.2], ["Si", 1.15, 1, 4, 2.32, 2.38, 20.6], ["Si", -0.67, 1, 4, 2.31, 2.34, 19.5], ["Si", -1.61, 1, 4, 2.3, 2.33, 19.3], ["Si", -0.75, 1, 4, 2.31, 2.34, 19.4], ["Si", -0.55, 1, 4, 2.4, 2.44, 23.0], ["Si", -1.99, 1, 4, 2.31, 2.35, 20.3], ["Si", 2.18, 1, 4, 2.33, 2.36, 20.5], ["Si", -1.45, 1, 4, 2.37, 2.39, 21.7], ["Si", 1.32, 1, 4, 2.35, 2.38, 21.0], ["Si", -2.28, 1, 4, 2.4, 2.43, 22.5], ["Si", "bulk", null, 4, 2.36, 2.36, 20.2]]}, "band_edges_eV": {"about": "The bicrystal's levels are of its sampled k-points alone, which can miss their extremes by tenths of an eV, and a level within about 0.05 eV of an edge can't be told from it. The grains' edges are the perfect crystal's, aligned by the potentials at the atoms in their middles, and where the grains differ, the edge nearer to midgap is taken, and their offset alone narrows the cell's gap. A level beyond its edge, or a gap wider than the crystal's, comes from that sampling or the thin grains, and means only that no level was found in the gap there.", "r²SCAN": {"gap": 1.16, "the_perfect_crystal's_gap": 0.78, "highest_filled_level_over_the_valence_edge": -0.19, "lowest_empty_level_over_the_conduction_edge": 0.19}, "HSE06": {"gap": 1.52, "the_perfect_crystal's_gap": 1.14, "highest_filled_level_over_the_valence_edge": -0.18, "lowest_empty_level_over_the_conduction_edge": 0.2}, "PBEsol": {"gap": 0.87, "the_perfect_crystal's_gap": 0.47, "highest_filled_level_over_the_valence_edge": -0.2, "lowest_empty_level_over_the_conduction_edge": 0.21}}, "r²SCAN_other_forms": [{"repeat_in_coincidence_cells": 1, "boundary_energy_J_m2": 0.719, "excess_volume_A3_per_A2": 0.18}, {"repeat_in_coincidence_cells": 1, "boundary_energy_J_m2": 0.751, "excess_volume_A3_per_A2": 0.02}], "r²SCAN_structure": {"about": "The relaxed bicrystal, in Cartesian Å. One boundary lies at z = 15.93, and the other at about 0.", "cell": [[5.444, 0.0, 0.0], [-2.722, 11.224, 0.0], [0.0, 0.0, 31.86]], "atoms": ["Si -0.65 10.75 0.70", "Si 3.94 4.06 0.80", "Si 3.01 9.17 1.15", "Si 1.06 1.56 1.32", "Si -0.23 5.83 1.80", "Si 1.15 10.24 2.18", "Si 2.50 3.13 2.39", "Si -1.57 7.56 2.69", "Si 5.16 0.72 3.09", "Si 1.20 4.87 3.39", "Si -0.18 9.15 3.78", "Si 3.82 2.29 4.14", "Si 2.51 6.57 4.36", "Si -1.59 10.85 4.67", "Si -0.21 3.93 5.06", "Si 1.16 8.19 5.43", "Si 2.48 1.25 5.75", "Si 3.89 5.59 6.02", "Si 2.51 9.88 6.36", "Si 1.12 2.90 6.73", "Si -0.21 7.23 7.05", "Si 3.85 0.27 7.40", "Si 2.51 4.56 7.65", "Si -1.57 8.91 8.02", "Si -0.23 1.90 8.40", "Si 1.18 6.23 8.65", "Si -0.21 10.52 9.08", "Si 3.84 3.58 9.33", "Si 2.51 7.91 9.65", "Si 1.10 0.89 10.09", "Si -0.21 5.25 10.25", "Si 1.15 9.52 10.73", "Si 2.48 2.56 10.98", "Si -1.49 6.97 11.24", "Si 2.51 11.08 11.84", "Si 1.11 4.25 11.88", "Si -0.19 8.59 12.43", "Si 3.77 1.50 12.66", "Si 2.52 5.96 12.72", "Si -0.35 3.23 13.42", "Si -1.57 10.13 13.65", "Si 1.29 7.53 13.94", "Si 3.78 4.89 14.32", "Si 2.42 0.76 14.48", "Si 0.97 2.52 15.18", "Si 0.15 6.03 15.26", "Si 2.82 8.70 15.38", "Si 1.96 4.55 15.80", "Si 3.37 0.47 16.63", "Si -1.22 7.17 16.73", "Si -0.28 2.05 17.08", "Si 1.66 9.67 17.25", "Si 2.96 5.40 17.73", "Si 1.58 0.99 18.11", "Si 0.22 8.09 18.32", "Si 4.29 3.66 18.62", "Si -2.44 10.50 19.02", "Si 1.53 6.36 19.32", "Si 2.90 2.08 19.71", "Si -1.10 8.93 20.07", "Si 0.21 4.65 20.29", "Si 4.31 0.37 20.60", "Si 2.93 7.30 20.99", "Si 1.56 3.03 21.36", "Si 0.24 9.98 21.68", "Si -1.17 5.63 21.95", "Si 0.21 1.34 22.29", "Si 1.60 8.33 22.66", "Si 2.94 4.00 22.98", "Si -1.13 10.95 23.32", "Si 0.21 6.66 23.58", "Si 4.29 2.32 23.95", "Si 2.96 9.32 24.33", "Si 1.54 5.00 24.58", "Si 2.93 0.71 25.00", "Si -1.12 7.65 25.26", "Si 0.21 3.31 25.58", "Si 1.62 10.33 26.02", "Si 2.93 5.97 26.18", "Si 1.57 1.71 26.66", "Si 0.25 8.66 26.91", "Si 4.21 4.26 27.17", "Si 0.21 0.15 27.77", "Si 1.61 6.97 27.81", "Si 2.91 2.63 28.36", "Si -1.05 9.72 28.59", "Si 0.20 5.26 28.65", "Si 3.07 7.99 29.35", "Si 4.30 1.09 29.58", "Si 1.43 3.70 29.87", "Si -1.06 6.33 30.25", "Si 0.31 10.46 30.41", "Si 1.75 8.70 31.11", "Si 2.57 5.20 31.19", "Si -0.10 2.52 31.31", "Si 0.76 6.68 31.73"]}, "run_times": ["search for the boundary's low forms, on Tersoff's potential for silicon (in LAMMPS) and the learned potential PET-MAD: 955 s on 16 vCPUs (AMD EPYC).", "search for the boundary's low forms, on Kumagai's potential for silicon (in LAMMPS) and the learned potential PET-MAD: 454 s on 16 vCPUs (AMD EPYC).", "r²SCAN relaxation of the bulk, in our DFT code (2 atoms): 4 s on 16 vCPUs (AMD EPYC).", "r²SCAN relaxation of one form of the boundary, with single points of it and of the perfect crystal, in our DFT code, 4 runs (92 to 186 atoms): 50 to 102 s each on 16 vCPUs (AMD EPYC).", "r²SCAN single points of the bicrystal and the perfect crystal, in our DFT code, 3 runs (92 to 96 atoms): 75 to 96 s each on 16 vCPUs (AMD EPYC).", "search for the weakest cut, on the learned potential PET-MAD (96 atoms): 60 s on 16 vCPUs (AMD EPYC).", "r²SCAN relaxation and single point of the cleaved cell, in our DFT code, 3 runs (44 to 96 atoms): 61 to 453 s each on 16 vCPUs (AMD EPYC, Intel Xeon 6975P-C).", "HSE06 relaxation of the bulk, in our DFT code (2 atoms): 17 s on 16 vCPUs (AMD EPYC).", "HSE06 single points of the bicrystal and the perfect crystal, in our DFT code (96 atoms): 31 s on one H100.", "HSE06 single point of the cleaved cell, in our DFT code (96 atoms): 21 s on one H100.", "PBEsol relaxation of the bulk, in our DFT code (2 atoms): 4 s on 16 vCPUs (AMD EPYC).", "PBEsol single points of the bicrystal and the perfect crystal, in our DFT code (96 atoms): 69 s on 16 vCPUs (AMD EPYC).", "PBEsol single point of the cleaved cell, in our DFT code (96 atoms): 61 s on 16 vCPUs (AMD EPYC).", "search for the perfect crystal's weakest flat cut, on the learned potential PET-MAD (44 atoms): 25 s on 8 vCPUs (AMD EPYC)."]}